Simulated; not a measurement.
{"series": "Ideal strengths of 4H-SiC", "what_changes": "the load", "about": "These values are gathered from the members' own records, and the series may have further members that aren't given here. A pair of members is compared in the methods that have both. The methods disagree on it if two put it in opposite orders, each by more than any stated margin, and it's otherwise too close to tell if one is within that margin. Signs are counted likewise. A percentage is null where the mean size is within the margin. Agreement between methods doesn't show that they're right.", "quantities": [{"quantity": "the peak stress, in GPa", "methods_and_checks": [{"for": ["tension along [0 0 0 1]", "tension along [1 0 -1 0]", "tension along [1 0 -1 1]", "tension along [2 -1 -1 0]", "tension along [2 -1 -1 3]"], "about": "The ideal strength is the first peak of the true stress against the engineering strain, along a path that keeps the cell's periodicity and the symmetry that the load leaves. It is an upper bound for a crystal with no defects, and real ones usually fail far below it. Each functional followed its own path in VASP 6.6.1 (a patched build), but any value of HSE06's is an estimate from a single point. On the cases calculated so far, the main method missed its check against published measurements, most of them taken from abstracts or at second hand: the limit in tension should be at least the strength of the best whiskers, nanowires and sheets, and was 2.4 times that at the median of 31 axes. But it was over 10% below in 5, mostly fcc metals along [1 1 0], whose measurements are themselves doubtful. Over all, the order was right in 84% of the pairs whose measurements differ by over 30%."}, {"for": ["compression along [0 0 0 1]", "compression along [1 0 -1 0]", "compression along [2 -1 -1 0]", "uniaxial strain normal to (0 0 0 1)", "uniaxial strain normal to (1 0 -1 0)", "uniaxial strain normal to (1 1 -2 0)", "biaxial tension in (0 0 0 1)", "biaxial tension in (1 0 -1 0)", "biaxial tension in (1 1 -2 0)", "hydrostatic tension"], "about": "The ideal strength is the first peak of the true stress against the engineering strain, along a path that keeps the cell's periodicity and the symmetry that the load leaves. It is an upper bound for a crystal with no defects, and real ones usually fail far below it. Each functional followed its own path in VASP 6.6.1 (a patched build), but any value of HSE06's is an estimate from a single point. Values of this sort haven't been checked against measurements."}, {"for": ["shear on (0 0 0 1) along [1 -1 0 0]", "shear on (0 0 0 1) along [2 -1 -1 0]", "shear on (1 0 -1 0) along [-1 2 -1 0]", "shear on (1 0 -1 0) along [0 0 0 1]", "shear on (1 0 -1 1) along [-1 2 -1 0]", "shear on (1 1 -2 0) along [0 0 0 1]", "shear on (1 1 -2 2) along [-1 -1 2 3]", "shear on (1 1 -2 2) along [1 1 -2 -3]"], "about": "The ideal strength is the first peak of the true stress against the engineering strain, along a path that keeps the cell's periodicity and the symmetry that the load leaves. It is an upper bound for a crystal with no defects, and real ones usually fail far below it. Each functional followed its own path in VASP 6.6.1 (a patched build), but any value of HSE06's is an estimate from a single point. On the cases calculated so far, the main method missed its check against published measurements, most of them taken from abstracts or at second hand: a crystal's lowest limit in shear differed from the stress at an indenter's first pop-in by 38% (1.9 GPa) at the median of 22 crystals, and was the higher in 12, and the order was right in 83% of the pairs whose measurements differ by over 30%."}], "members": [{"member": "tension along [0 0 0 1]", "r2SCAN": 48.3, "PBEsol": 48.2, "RPBE": 43.0, "HSE06": 51.2}, {"member": "tension along [1 0 -1 0]", "r2SCAN": 53.5, "PBEsol": 52.9, "RPBE": 47.6, "HSE06": 56.3}, {"member": "tension along [1 0 -1 1]", "r2SCAN": 53.4, "PBEsol": 52.5, "RPBE": 47.9, "HSE06": 56.2}, {"member": "tension along [2 -1 -1 0]", "r2SCAN": 60.0, "PBEsol": 55.9, "RPBE": 53.5, "HSE06": 62.1}, {"member": "tension along [2 -1 -1 3]", "r2SCAN": 50.1, "PBEsol": 49.8, "RPBE": 44.7, "HSE06": 52.9}, {"member": "compression along [0 0 0 1]", "note": "In r²SCAN the path becomes unstable at very roughly 22.4% strain and 98.3 GPa, which is 96% of its highest stress, by a long elastic wave that runs along about (1, 0, 0) in x, y and z and moves the atoms along (0, 1, 0). The tests place it only between 97.5 and 101.4 GPa. Beyond that the crystal would leave this path. It may fail there, or turn into a less symmetric form that carries more, which wasn't followed. In r²SCAN there is no peak. The stress hadn't clearly fallen at a strain of 30.0%, where the path was ended. Its highest was 102.3 GPa. In PBEsol there is no peak. The stress hadn't clearly fallen at a strain of 30.0%, where the path was ended. Its highest was 91.4 GPa. In RPBE there is no peak. The stress hadn't clearly fallen at a strain of 30.0%, where the path was ended. Its highest was 88.1 GPa. In PBEsol the structure changes abruptly, or the stress dips, just past 18.0% strain and 85.1 GPa, so its highest stress may be another form's."}, {"member": "compression along [1 0 -1 0]", "r2SCAN": 77.8, "PBEsol": 64.1, "RPBE": 66.9, "HSE06": 76.4}, {"member": "compression along [2 -1 -1 0]", "note": "In r²SCAN the path becomes unstable at about 17.3% strain and 138.0 GPa, which is 91% of its highest stress, by a long elastic wave that runs along about (0, 0, 1) in x, y and z and moves the atoms along (1, 0, 0). Beyond that the crystal would leave this path. It may fail there, or turn into a less symmetric form that carries more, which wasn't followed.", "r2SCAN": 151.3, "PBEsol": 125.6, "RPBE": 127.8, "HSE06": 159.8}, {"member": "shear on (0 0 0 1) along [1 -1 0 0]", "r2SCAN": 34.4, "PBEsol": 28.6, "RPBE": 29.8, "HSE06": 33.7}, {"member": "shear on (0 0 0 1) along [2 -1 -1 0]", "r2SCAN": 35.3, "PBEsol": 29.9, "RPBE": 30.7, "HSE06": 35.0}, {"member": "shear on (1 0 -1 0) along [-1 2 -1 0]", "r2SCAN": 38.9, "PBEsol": 32.8, "RPBE": 33.8, "HSE06": 38.8}, {"member": "shear on (1 0 -1 0) along [0 0 0 1]", "r2SCAN": 38.0, "PBEsol": 32.4, "RPBE": 33.5, "HSE06": 38.9}, {"member": "shear on (1 0 -1 1) along [-1 2 -1 0]", "r2SCAN": 40.3, "PBEsol": 34.1, "RPBE": 35.0, "HSE06": 39.6}, {"member": "shear on (1 1 -2 0) along [0 0 0 1]", "note": "In r²SCAN the path becomes unstable at about 34.0% strain and 44.9 GPa, which is 98% of its highest stress, by a long elastic wave that runs along about (-0.9, 0, 0.4) in x, y and z and moves the atoms along (0.3, 0, 1). Beyond that the crystal would leave this path. It may fail there, or turn into a less symmetric form that carries more, which wasn't followed.", "r2SCAN": 46.0, "PBEsol": 37.9, "RPBE": 40.7, "HSE06": 47.4}, {"member": "shear on (1 1 -2 2) along [-1 -1 2 3]", "r2SCAN": 35.5, "PBEsol": 30.0, "RPBE": 30.8, "HSE06": 35.1}, {"member": "shear on (1 1 -2 2) along [1 1 -2 -3]", "r2SCAN": 58.1, "PBEsol": 51.7, "RPBE": 51.2, "HSE06": 58.4}, {"member": "uniaxial strain normal to (0 0 0 1)", "r2SCAN": 47.9, "PBEsol": 47.7, "RPBE": 42.7, "HSE06": 50.7}, {"member": "uniaxial strain normal to (1 0 -1 0)", "r2SCAN": 52.2, "PBEsol": 51.4, "RPBE": 46.5, "HSE06": 55.0}, {"member": "uniaxial strain normal to (1 1 -2 0)", "r2SCAN": 59.0, "PBEsol": 57.0, "RPBE": 52.7, "HSE06": 62.1}, {"member": "biaxial tension in (0 0 0 1)", "r2SCAN": 48.7, "PBEsol": 47.3, "RPBE": 43.1, "HSE06": 50.8}, {"member": "biaxial tension in (1 0 -1 0)", "note": "In r²SCAN the path becomes unstable at about 15.8% strain and 46.4 GPa, which is 98% of its highest stress, by a long elastic wave that runs along about (0, -1, 0) in x, y and z and moves the atoms along (0, 1, 0). Beyond that the crystal would leave this path. It may fail there, or turn into a less symmetric form that carries more, which wasn't followed.", "r2SCAN": 47.1, "PBEsol": 45.8, "RPBE": 41.8, "HSE06": 49.3}, {"member": "biaxial tension in (1 1 -2 0)", "r2SCAN": 46.3, "PBEsol": 45.3, "RPBE": 41.0, "HSE06": 48.5}, {"member": "hydrostatic tension", "r2SCAN": 40.1, "PBEsol": 38.9, "RPBE": 35.3, "HSE06": 41.8}], "agreement": {"margin": 0.2, "all methods": {"on_each_member's_sign": {"agree": 22, "disagree": 0}, "on_each_pair's_order": {"agree": 221, "disagree": 7, "too_close_to_tell": 3}}, "PBEsol against r2SCAN": {"on_each_member's_sign": {"agree": 22, "disagree": 0}, "on_each_pair's_order": {"agree": 222, "disagree": 6, "too_close_to_tell": 3}, "mean_difference": -4.65, "mean_absolute_difference_as_percent_of_the_mean_size": 8.8, "mean_absolute_difference_in_changes_between_members_as_percent_of_their_mean_size": 27.3}, "RPBE against r2SCAN": {"on_each_member's_sign": {"agree": 22, "disagree": 0}, "on_each_pair's_order": {"agree": 227, "disagree": 0, "too_close_to_tell": 4}, "mean_difference": -6.46, "mean_absolute_difference_as_percent_of_the_mean_size": 12.2, "mean_absolute_difference_in_changes_between_members_as_percent_of_their_mean_size": 13.6}, "HSE06 against r2SCAN": {"on_each_member's_sign": {"agree": 22, "disagree": 0}, "on_each_pair's_order": {"agree": 224, "disagree": 1, "too_close_to_tell": 6}, "mean_difference": 1.72, "mean_absolute_difference_as_percent_of_the_mean_size": 3.9, "mean_absolute_difference_in_changes_between_members_as_percent_of_their_mean_size": 11.0}}}, {"quantity": "the strain at the peak, in per cent", "methods_and_checks": [{"for": ["tension along [0 0 0 1]", "tension along [1 0 -1 0]", "tension along [1 0 -1 1]", "tension along [2 -1 -1 0]", "tension along [2 -1 -1 3]"], "about": "The ideal strength is the first peak of the true stress against the engineering strain, along a path that keeps the cell's periodicity and the symmetry that the load leaves. It is an upper bound for a crystal with no defects, and real ones usually fail far below it. Each functional followed its own path in VASP 6.6.1 (a patched build), but any value of HSE06's is an estimate from a single point. On the cases calculated so far, the main method missed its check against published measurements, most of them taken from abstracts or at second hand: the limit in tension should be at least the strength of the best whiskers, nanowires and sheets, and was 2.4 times that at the median of 31 axes. But it was over 10% below in 5, mostly fcc metals along [1 1 0], whose measurements are themselves doubtful. Over all, the order was right in 84% of the pairs whose measurements differ by over 30%."}, {"for": ["compression along [0 0 0 1]", "compression along [1 0 -1 0]", "compression along [2 -1 -1 0]", "uniaxial strain normal to (0 0 0 1)", "uniaxial strain normal to (1 0 -1 0)", "uniaxial strain normal to (1 1 -2 0)", "biaxial tension in (0 0 0 1)", "biaxial tension in (1 0 -1 0)", "biaxial tension in (1 1 -2 0)", "hydrostatic tension"], "about": "The ideal strength is the first peak of the true stress against the engineering strain, along a path that keeps the cell's periodicity and the symmetry that the load leaves. It is an upper bound for a crystal with no defects, and real ones usually fail far below it. Each functional followed its own path in VASP 6.6.1 (a patched build), but any value of HSE06's is an estimate from a single point. Values of this sort haven't been checked against measurements."}, {"for": ["shear on (0 0 0 1) along [1 -1 0 0]", "shear on (0 0 0 1) along [2 -1 -1 0]", "shear on (1 0 -1 0) along [-1 2 -1 0]", "shear on (1 0 -1 0) along [0 0 0 1]", "shear on (1 0 -1 1) along [-1 2 -1 0]", "shear on (1 1 -2 0) along [0 0 0 1]", "shear on (1 1 -2 2) along [-1 -1 2 3]", "shear on (1 1 -2 2) along [1 1 -2 -3]"], "about": "The ideal strength is the first peak of the true stress against the engineering strain, along a path that keeps the cell's periodicity and the symmetry that the load leaves. It is an upper bound for a crystal with no defects, and real ones usually fail far below it. Each functional followed its own path in VASP 6.6.1 (a patched build), but any value of HSE06's is an estimate from a single point. On the cases calculated so far, the main method missed its check against published measurements, most of them taken from abstracts or at second hand: a crystal's lowest limit in shear differed from the stress at an indenter's first pop-in by 38% (1.9 GPa) at the median of 22 crystals, and was the higher in 12, and the order was right in 83% of the pairs whose measurements differ by over 30%."}], "members": [{"member": "tension along [0 0 0 1]", "r2SCAN": 15.0, "PBEsol": 15.0, "RPBE": 15.0}, {"member": "tension along [1 0 -1 0]", "r2SCAN": 17.5, "PBEsol": 17.5, "RPBE": 17.5}, {"member": "tension along [1 0 -1 1]", "r2SCAN": 19.1, "PBEsol": 20.0, "RPBE": 18.5}, {"member": "tension along [2 -1 -1 0]", "r2SCAN": 27.5, "PBEsol": 27.5, "RPBE": 27.5}, {"member": "tension along [2 -1 -1 3]", "r2SCAN": 16.5, "PBEsol": 17.5, "RPBE": 16.1}, {"member": "compression along [0 0 0 1]", "note": "In r²SCAN the path becomes unstable at very roughly 22.4% strain and 98.3 GPa, which is 96% of its highest stress, by a long elastic wave that runs along about (1, 0, 0) in x, y and z and moves the atoms along (0, 1, 0). The tests place it only between 97.5 and 101.4 GPa. Beyond that the crystal would leave this path. It may fail there, or turn into a less symmetric form that carries more, which wasn't followed. In r²SCAN there is no peak. The stress hadn't clearly fallen at a strain of 30.0%, where the path was ended. Its highest was 102.3 GPa. In PBEsol there is no peak. The stress hadn't clearly fallen at a strain of 30.0%, where the path was ended. Its highest was 91.4 GPa. In RPBE there is no peak. The stress hadn't clearly fallen at a strain of 30.0%, where the path was ended. Its highest was 88.1 GPa. In PBEsol the structure changes abruptly, or the stress dips, just past 18.0% strain and 85.1 GPa, so its highest stress may be another form's."}, {"member": "compression along [1 0 -1 0]", "r2SCAN": 17.3, "PBEsol": 16.0, "RPBE": 16.8}, {"member": "compression along [2 -1 -1 0]", "note": "In r²SCAN the path becomes unstable at about 17.3% strain and 138.0 GPa, which is 91% of its highest stress, by a long elastic wave that runs along about (0, 0, 1) in x, y and z and moves the atoms along (1, 0, 0). Beyond that the crystal would leave this path. It may fail there, or turn into a less symmetric form that carries more, which wasn't followed.", "r2SCAN": 20.0, "PBEsol": 19.2, "RPBE": 20.0}, {"member": "shear on (0 0 0 1) along [1 -1 0 0]", "r2SCAN": 28.9, "PBEsol": 28.0, "RPBE": 28.0}, {"member": "shear on (0 0 0 1) along [2 -1 -1 0]", "r2SCAN": 31.5, "PBEsol": 29.9, "RPBE": 31.5}, {"member": "shear on (1 0 -1 0) along [-1 2 -1 0]", "r2SCAN": 28.0, "PBEsol": 28.0, "RPBE": 28.0}, {"member": "shear on (1 0 -1 0) along [0 0 0 1]", "r2SCAN": 29.8, "PBEsol": 27.1, "RPBE": 29.8}, {"member": "shear on (1 0 -1 1) along [-1 2 -1 0]", "r2SCAN": 31.5, "PBEsol": 28.0, "RPBE": 28.0}, {"member": "shear on (1 1 -2 0) along [0 0 0 1]", "note": "In r²SCAN the path becomes unstable at about 34.0% strain and 44.9 GPa, which is 98% of its highest stress, by a long elastic wave that runs along about (-0.9, 0, 0.4) in x, y and z and moves the atoms along (0.3, 0, 1). Beyond that the crystal would leave this path. It may fail there, or turn into a less symmetric form that carries more, which wasn't followed.", "r2SCAN": 36.5, "PBEsol": 35.0, "RPBE": 40.2}, {"member": "shear on (1 1 -2 2) along [-1 -1 2 3]", "r2SCAN": 33.2, "PBEsol": 29.8, "RPBE": 31.5}, {"member": "shear on (1 1 -2 2) along [1 1 -2 -3]", "r2SCAN": 31.5, "PBEsol": 29.8, "RPBE": 31.5}, {"member": "uniaxial strain normal to (0 0 0 1)", "r2SCAN": 15.0, "PBEsol": 15.0, "RPBE": 15.0}, {"member": "uniaxial strain normal to (1 0 -1 0)", "r2SCAN": 16.8, "PBEsol": 18.0, "RPBE": 16.7}, {"member": "uniaxial strain normal to (1 1 -2 0)", "r2SCAN": 27.0, "PBEsol": 27.0, "RPBE": 27.0}, {"member": "biaxial tension in (0 0 0 1)", "r2SCAN": 20.0, "PBEsol": 20.0, "RPBE": 20.0}, {"member": "biaxial tension in (1 0 -1 0)", "note": "In r²SCAN the path becomes unstable at about 15.8% strain and 46.4 GPa, which is 98% of its highest stress, by a long elastic wave that runs along about (0, -1, 0) in x, y and z and moves the atoms along (0, 1, 0). Beyond that the crystal would leave this path. It may fail there, or turn into a less symmetric form that carries more, which wasn't followed.", "r2SCAN": 18.0, "PBEsol": 18.0, "RPBE": 18.0}, {"member": "biaxial tension in (1 1 -2 0)", "r2SCAN": 16.0, "PBEsol": 16.0, "RPBE": 16.0}, {"member": "hydrostatic tension", "r2SCAN": 16.0, "PBEsol": 16.0, "RPBE": 16.0}], "agreement": {"margin": 2.0, "all methods": {"on_each_member's_sign": {"agree": 22, "disagree": 0}, "on_each_pair's_order": {"agree": 156, "disagree": 0, "too_close_to_tell": 75}}, "PBEsol against r2SCAN": {"on_each_member's_sign": {"agree": 22, "disagree": 0}, "on_each_pair's_order": {"agree": 157, "disagree": 0, "too_close_to_tell": 74}, "mean_difference": -0.65, "mean_absolute_difference_as_percent_of_the_mean_size": 4.0, "mean_absolute_difference_in_changes_between_members_as_percent_of_their_mean_size": 17.5}, "RPBE against r2SCAN": {"on_each_member's_sign": {"agree": 22, "disagree": 0}, "on_each_pair's_order": {"agree": 168, "disagree": 0, "too_close_to_tell": 63}, "mean_difference": -0.182, "mean_absolute_difference_as_percent_of_the_mean_size": 2.2, "mean_absolute_difference_in_changes_between_members_as_percent_of_their_mean_size": 11.7}}}]}